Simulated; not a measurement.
{"material": "Cmcm Sr₃Sn₂O₇(100) on F-43m BeS(110)", "family": "junctions of semiconductors and insulators", "design": {"substrate": "BeS", "film": "Sr3Sn2O7", "fit": 1}, "method": "One abrupt interface between two stoichiometric slabs in vacuum, at 0 K, with the film strained to the substrate. Indices are on the axes of each space group's standard setting. Each crystal was relaxed beforehand in r²SCAN+rVV10 in VASP. The learned potential PET-MAD ranked its faces and endings, and with D3 chose the arrangement, and but for magnetic metals and some other magnets set the film's thinning and inner displacements and each slab's far face, which DFT holds as they are. r²SCAN+rVV10 in our DFT code (PAW, 480 eV, dipole correction) relaxed up to 6 Å on each side of the interface, and the same atoms of each slab alone, for up to three pairs of endings. The values are those of the pair with the highest work of separation less the cost of its two cuts, which is the potential's less what the bare slabs gain in DFT. Band edges are those of the unstrained bulk crystals in HSE06, plus any spin–orbit shift from r²SCAN in VASP, lined up by the atoms' potentials in each slab's middle, and followed to the interface along any field there.", "check_against_measurements": {"summary": "The valence offsets were compared with published measurements on 103 pairs, whatever face was measured, and the conduction offsets on 40, many of them derived from measured gaps. They were 0.91 and 0.93 eV off (root mean square). Half of the valence offsets were within 0.38 eV, but 19 missed by over 1 eV, and the worst by 3.9 eV. Sorted afterwards, those with a face that is said to be made neutral by a partly filled plane, or with a warning of a field, did no better than predicting no change, and those with a gap of over 6 eV were about 1.2 eV off. The work and the dipole are unchecked. About a fifth of the library was added after this comparison: most of its magnets, ordered alloys and semimetals, every crystal of over 24 atoms, and those with Pr, Nd or a noble gas.", "properties": {"valence offset": {"bar": "missed, with a mean error in a change of 0.92 eV, against a bar of 0.35 and 1.76 for predicting no change", "least_change_taken_as_resolved": "0.95 eV"}, "conduction offset": {"bar": "missed, with a mean error in a change of 0.70 eV, against a bar of 0.35 and 1.42 for predicting no change", "least_change_taken_as_resolved": "0.95 eV"}}}, "known_limit": "Our DFT code often warns that a k-mesh, which is shifted off Γ, lacks the crystal's symmetry. For 107 bulk crystals with that warning, the HSE06 gaps were within 0.1 eV of VASP's. Its effect on the slabs is untested.", "warnings": ["Nothing tests how far the two crystals would react in time, or whether this interface could be grown. Other faces, endings or oxygen contents can give very different values."], "caution": "Some of these results are doubtful; see the notes after them.", "substrate": {"formula": "BeS", "space_group": "F-43m", "lattice_lengths_A": [4.865, 4.865, 4.865], "face": "(110)", "cells_in_the_ending": 1, "outer_planes_before_relaxing": "BeS, BeS at 1.7 Å", "on_the_relaxed_bare_face": "each element's outermost atom lies at a depth of 0.0 Å for S and 0.5 Å for Be", "hse06_gap_eV": 4.08, "r2scan_rvv10_gap_without_spin_orbit_coupling_eV": 3.53, "spin_orbit_coupling_included": false, "bare_ionisation_energy_eV": 7.18, "bare_electron_affinity_eV": 3.1}, "film": {"formula": "Sr3Sn2O7", "space_group": "Cmcm", "lattice_lengths_A": [20.533, 5.791, 5.709], "face": "(100)", "cells_in_the_ending": 1, "outer_planes_before_relaxing": "Sr₂O₂, Sn₂O₂ at 1.9 Å, O₂ at 2.3 Å", "on_the_relaxed_bare_face": "each element's outermost atom lies at a depth of 0.0 Å for O, 0.2 Å for Sr and 2.0 Å for Sn", "note": "The lattice lengths are the unstrained crystal's, and the bare levels the strained film's.", "hse06_gap_eV": 4.13, "r2scan_rvv10_gap_without_spin_orbit_coupling_eV": 3.16, "spin_orbit_coupling_included": true, "bare_ionisation_energy_eV": 5.35, "bare_electron_affinity_eV": 1.22}, "fit": "3 cells of Sr₃Sn₂O₇(100) on 6 of BeS(110), with [010] along [1-1-2], in 100.4 Å² and 276 atoms; the film is strained by +2.9% and −1.6% in the plane and −0.4% along its normal", "values": {"valence_offset_eV": -0.85, "conduction_offset_eV": -0.8, "work_of_separation_J_per_m2": 0.84, "shortest_distance_across_A": 1.49, "interface_dipole_eV": -2.67, "alignment": "staggered (type II), with the lower conduction edge in Sr₃Sn₂O₇ and the higher valence edge in BeS"}, "standard_errors": {}, "definitions": {"valence_offset_eV": "The film's valence edge less the substrate's.", "conduction_offset_eV": "The film's conduction edge less the substrate's.", "work_of_separation_J_per_m2": "The energy to part the interface into two relaxed slabs, with the film still strained.", "shortest_distance_across_A": "The shortest distance between an atom of the substrate and one of the film.", "interface_dipole_eV": "How far joining raises the film's levels against the substrate's, from where a common vacuum level puts them."}, "search": ["the learned potential PET-MAD, with D3's dispersion, relaxed 32 placings, and has a work of separation of 0.92 J/m² for this one", "BeS ends, before relaxing and in one cell of its face, in BeS, BeS at 1.7 Å", "Sr₃Sn₂O₇ ends, before relaxing and in one cell of its face, in Sr₂O₂, Sn₂O₂ at 1.9 Å, O₂ at 2.3 Å"], "other_endings": [], "bonding": "shortest distance across 1.49 Å (O–Be, the film's atom first); contacts within 1.17 times their covalent radii and 0.7 Å of both atoms' shortest: O–Be 2.0 per nm² at 1.49 Å, Sr–S 7.0 per nm² at 3.01–3.30 Å", "structure": {"cell_A": [[3.44, 4.865, 0.0], [-13.76, 9.729, 0.0], [0.0, 0.0, 51.2]], "symbols": "Be S Be S Be S Be S Be S Be S Be S Be S Be S Be S Be S Be S Be S Be S Be S Be S Be S Be S Be S Be S Be S Be S Be S Be S Be S Be S Be S Be S Be S Be S Be S Be S Be S Be S Be S Be S Be S Be S Be S Be S Be S Be S Be S Be S Be S Be S Be S Be S Be S Be S Be S Be S Be S Be S Be S Be S Be S Be S Be S Be S Be S Be S Be S Be S Be S Be S O O Sr Sr O O Sn Sn O O Sr Sr O O O O Sn Sn O O Sr Sr O O O O Sr Sr O O Sn Sn O O Sr Sr O O O O Sn Sn O O Sr Sr O O O O Sr Sr O O Sn Sn O O Sr Sr O O O O Sn Sn O O Sr Sr O O O O Sr Sr O O Sn Sn O O Sr Sr O O O O Sn Sn O O Sr Sr O O O O Sr Sr O O Sn Sn O O Sr Sr O O O O Sn Sn O O Sr Sr O O O O Sr Sr O O Sn Sn O O Sr Sr O O O O Sn Sn O O Sr Sr O O", "substrate_atoms": 132, "positions_from_the_learned_potential_A": [[-10.32, 9.39, 7.04], [-8.6, 13.32, 6.55], [-8.6, 12.16, 8.3], [-10.32, 10.95, 8.36], [-10.32, 9.73, 10.09], [-8.6, 13.37, 10.06], [-8.6, 12.16, 11.78], [-10.32, 10.95, 11.78], [-10.32, 9.73, 13.5], [-8.6, 13.38, 13.5], [-8.6, 12.16, 15.22], [-10.32, 10.95, 15.22], [-10.32, 9.73, 16.94], [-12.04, 8.51, 16.94], [-8.6, 12.16, 18.66], [-10.32, 10.95, 18.66], [-10.3, 9.7, 20.31], [-12.03, 8.5, 20.37], [-8.56, 12.12, 22.07], [-10.32, 10.98, 22.01], [-10.34, 9.4, 23.22], [-8.6, 13.36, 23.78], [-3.44, 9.39, 7.04], [-5.16, 8.45, 6.55], [-5.16, 7.3, 8.3], [-6.88, 6.08, 8.36], [-3.44, 9.73, 10.09], [-5.16, 8.51, 10.06], [-5.16, 7.3, 11.78], [-6.88, 6.08, 11.78], [-6.88, 4.86, 13.5], [-5.16, 8.51, 13.5], [-5.16, 7.3, 15.22], [-6.88, 6.08, 15.22], [-6.88, 4.86, 16.94], [-5.16, 8.51, 16.94], [-5.16, 7.3, 18.66], [-6.88, 6.08, 18.66], [-6.89, 4.88, 20.43], [-5.16, 8.49, 20.4], [-5.18, 7.17, 22.1], [-6.89, 6.01, 22.15], [-3.49, 8.59, 24.9], [-5.31, 8.26, 23.99], [-6.88, 9.39, 7.04], [-8.6, 8.45, 6.55], [-8.6, 7.3, 8.3], [-6.88, 10.95, 8.36], [-6.88, 9.73, 10.09], [-8.6, 8.51, 10.06], [-8.6, 7.3, 11.78], [-6.88, 10.95, 11.78], [-6.88, 9.73, 13.5], [-8.6, 8.51, 13.5], [-8.6, 7.3, 15.22], [-6.88, 10.95, 15.22], [-6.88, 9.73, 16.94], [-8.6, 8.51, 16.94], [-8.6, 7.3, 18.66], [-6.88, 10.95, 18.66], [-6.86, 9.68, 20.33], [-8.6, 8.5, 20.37], [-8.52, 7.2, 22.07], [-6.87, 10.9, 22.08], [-6.91, 9.31, 23.34], [-8.68, 8.47, 23.81], [-3.44, 4.53, 7.04], [-1.72, 8.45, 6.55], [-1.72, 7.3, 8.3], [-3.44, 6.08, 8.36], [-3.44, 4.86, 10.09], [-1.72, 8.51, 10.06], [-1.72, 7.3, 11.78], [-3.44, 6.08, 11.78], [-3.44, 4.86, 13.5], [-1.72, 8.51, 13.5], [-1.72, 7.3, 15.22], [-3.44, 6.08, 15.22], [-3.44, 4.86, 16.94], [-5.16, 3.65, 16.94], [-1.72, 7.3, 18.66], [-3.44, 6.08, 18.66], [-3.48, 4.92, 20.45], [-1.72, 8.51, 20.4], [-1.83, 7.27, 22.12], [-3.46, 6.04, 22.19], [-3.37, 4.08, 24.8], [-1.7, 8.25, 23.99], [-10.32, 14.26, 7.04], [1.72, 3.59, 6.55], [-12.04, 12.16, 8.3], [0.0, 1.22, 8.36], [-10.32, 14.59, 10.09], [1.72, 3.64, 10.06], [-12.04, 12.16, 11.78], [0.0, 1.22, 11.78], [-13.76, 9.73, 13.5], [1.72, 3.65, 13.5], [-12.04, 12.16, 15.22], [0.0, 1.22, 15.22], [-10.32, 14.59, 16.94], [1.72, 3.65, 16.94], [-12.04, 12.16, 18.66], [0.0, 1.22, 18.66], [-13.75, 9.73, 20.32], [1.72, 3.67, 20.37], [-12.02, 12.17, 22.06], [0.01, 1.26, 22.03], [-10.29, 14.3, 23.28], [1.79, 3.59, 23.83], [-0.0, 4.53, 7.04], [-1.72, 3.59, 6.55], [-1.72, 2.43, 8.3], [0.0, 6.08, 8.36], [0.0, 4.86, 10.09], [-1.72, 3.64, 10.06], [-1.72, 2.43, 11.78], [0.0, 6.08, 11.78], [0.0, 4.86, 13.5], [-1.72, 3.65, 13.5], [-1.72, 2.43, 15.22], [0.0, 6.08, 15.22], [0.0, 4.86, 16.94], [-1.72, 3.65, 16.94], [-1.72, 2.43, 18.66], [0.0, 6.08, 18.66], [-0.02, 4.88, 20.36], [-1.73, 3.67, 20.38], [-1.74, 2.46, 22.09], [-0.0, 6.1, 22.1], [0.08, 4.59, 23.43], [-1.58, 3.53, 23.89], [-9.72, 9.52, 44.65], [-10.72, 12.96, 44.65], [-8.3, 11.53, 44.42], [-12.14, 10.96, 44.42], [-11.94, 8.83, 42.92], [-9.67, 7.18, 42.93], [-9.94, 9.2, 42.66], [-10.5, 13.28, 42.66], [-10.2, 11.24, 42.34], [-7.92, 9.6, 42.34], [-12.22, 10.84, 40.64], [-8.21, 11.64, 40.64], [-10.26, 13.62, 40.65], [-10.18, 8.86, 40.65], [-10.22, 11.24, 38.95], [-7.92, 9.62, 38.95], [-10.5, 13.27, 38.65], [-9.93, 9.21, 38.65], [-11.93, 8.81, 38.39], [-9.64, 7.19, 38.39], [-12.16, 10.91, 36.84], [-8.26, 11.57, 36.84], [-10.7, 12.98, 36.63], [-9.73, 9.5, 36.63], [-8.01, 11.93, 34.47], [-12.42, 10.55, 34.47], [-9.98, 9.14, 34.25], [-10.45, 13.34, 34.25], [-10.22, 11.24, 32.71], [-7.92, 9.62, 32.71], [-8.21, 11.64, 32.45], [-12.22, 10.84, 32.45], [-11.93, 8.81, 32.15], [-9.64, 7.19, 32.15], [-10.56, 13.28, 30.46], [-9.98, 9.25, 30.47], [-11.97, 11.17, 30.44], [-8.44, 11.26, 30.48], [-12.19, 8.72, 28.77], [-9.66, 7.4, 28.8], [-12.2, 10.79, 28.45], [-8.2, 11.59, 28.5], [-10.15, 10.91, 28.23], [-7.63, 9.62, 28.3], [-10.24, 13.15, 26.55], [-9.92, 8.97, 26.63], [-12.44, 10.46, 26.48], [-7.96, 11.84, 26.53], [-0.55, 3.03, 44.65], [-1.54, 6.47, 44.65], [0.87, 5.04, 44.42], [-2.97, 4.47, 44.42], [-2.77, 2.34, 42.92], [-0.49, 0.7, 42.93], [-0.77, 2.72, 42.66], [-1.32, 6.79, 42.66], [-1.03, 4.76, 42.34], [1.25, 3.12, 42.34], [-3.05, 4.35, 40.64], [0.96, 5.15, 40.64], [-1.09, 7.13, 40.65], [-1.0, 2.37, 40.65], [-1.04, 4.75, 38.95], [1.25, 3.13, 38.95], [-1.33, 6.79, 38.65], [-0.76, 2.72, 38.65], [-2.76, 2.32, 38.39], [-0.47, 0.7, 38.39], [-2.99, 4.42, 36.84], [0.91, 5.08, 36.84], [-1.53, 6.5, 36.63], [-0.56, 3.01, 36.63], [1.16, 5.44, 34.47], [-3.24, 4.06, 34.47], [-0.81, 2.65, 34.25], [-1.27, 6.86, 34.25], [-1.04, 4.76, 32.71], [1.25, 3.13, 32.71], [0.96, 5.15, 32.45], [-3.05, 4.35, 32.45], [-2.76, 2.32, 32.15], [-0.47, 0.7, 32.15], [-1.35, 6.78, 30.46], [-0.79, 2.77, 30.43], [-2.8, 4.66, 30.4], [0.7, 4.85, 30.4], [-3.1, 2.31, 28.58], [-0.52, 0.97, 28.74], [-3.05, 4.38, 28.36], [0.99, 5.13, 28.38], [-1.02, 4.43, 28.06], [1.55, 3.16, 28.16], [-1.1, 6.61, 26.52], [-0.53, 2.42, 26.51], [-3.36, 4.36, 26.25], [1.12, 5.52, 26.41], [-5.13, 6.27, 44.65], [-6.13, 9.71, 44.65], [-3.72, 8.28, 44.42], [-7.56, 7.72, 44.42], [-7.36, 5.58, 42.92], [-5.08, 3.94, 42.93], [-5.35, 5.96, 42.66], [-5.91, 10.03, 42.66], [-5.61, 8.0, 42.34], [-3.34, 6.36, 42.34], [-7.63, 7.59, 40.64], [-3.62, 8.4, 40.64], [-5.68, 10.38, 40.65], [-5.59, 5.62, 40.65], [-5.63, 8.0, 38.95], [-3.34, 6.38, 38.95], [-5.91, 10.03, 38.65], [-5.35, 5.96, 38.65], [-7.35, 5.56, 38.39], [-5.05, 3.94, 38.39], [-7.58, 7.67, 36.84], [-3.68, 8.32, 36.84], [-6.12, 9.74, 36.63], [-5.14, 6.26, 36.63], [-3.43, 8.69, 34.47], [-7.83, 7.3, 34.47], [-5.4, 5.89, 34.25], [-5.86, 10.1, 34.25], [-5.63, 8.0, 32.71], [-3.34, 6.37, 32.71], [-3.63, 8.4, 32.45], [-7.63, 7.6, 32.45], [-7.35, 5.56, 32.15], [-5.06, 3.94, 32.15], [-5.96, 10.04, 30.47], [-5.36, 6.0, 30.46], [-7.3, 7.87, 30.47], [-3.74, 8.0, 30.44], [-7.59, 5.48, 28.76], [-5.09, 4.32, 28.54], [-7.61, 7.57, 28.49], [-3.59, 8.41, 28.44], [-5.53, 7.75, 28.22], [-2.99, 6.47, 28.1], [-5.89, 10.16, 26.61], [-5.5, 6.06, 26.49], [-7.83, 7.27, 26.54], [-3.56, 8.85, 26.36]], "relaxed_positions_A": [[-10.32, 9.39, 7.04], [-8.6, 13.32, 6.55], [-8.6, 12.16, 8.3], [-10.32, 10.95, 8.36], [-10.32, 9.73, 10.09], [-8.6, 13.37, 10.06], [-8.6, 12.16, 11.78], [-10.32, 10.95, 11.78], [-10.32, 9.73, 13.5], [-8.6, 13.38, 13.5], [-8.6, 12.16, 15.22], [-10.32, 10.95, 15.22], [-10.32, 9.73, 16.94], [-12.04, 8.51, 16.94], [-8.6, 12.16, 18.66], [-10.32, 10.95, 18.66], [-10.3, 9.7, 20.31], [-12.03, 8.5, 20.37], [-8.56, 12.12, 22.09], [-10.31, 10.98, 22.02], [-10.33, 9.42, 23.25], [-8.59, 13.36, 23.8], [-3.44, 9.39, 7.04], [-5.16, 8.45, 6.55], [-5.16, 7.3, 8.3], [-6.88, 6.08, 8.36], [-3.44, 9.73, 10.09], [-5.16, 8.51, 10.06], [-5.16, 7.3, 11.78], [-6.88, 6.08, 11.78], [-6.88, 4.86, 13.5], [-5.16, 8.51, 13.5], [-5.16, 7.3, 15.22], [-6.88, 6.08, 15.22], [-6.88, 4.86, 16.94], [-5.16, 8.51, 16.94], [-5.16, 7.3, 18.66], [-6.88, 6.08, 18.66], [-6.88, 4.88, 20.44], [-5.16, 8.49, 20.4], [-5.17, 7.18, 22.11], [-6.89, 6.02, 22.16], [-3.5, 8.57, 24.93], [-5.32, 8.27, 24.04], [-6.88, 9.39, 7.04], [-8.6, 8.45, 6.55], [-8.6, 7.3, 8.3], [-6.88, 10.95, 8.36], [-6.88, 9.73, 10.09], [-8.6, 8.51, 10.06], [-8.6, 7.3, 11.78], [-6.88, 10.95, 11.78], [-6.88, 9.73, 13.5], [-8.6, 8.51, 13.5], [-8.6, 7.3, 15.22], [-6.88, 10.95, 15.22], [-6.88, 9.73, 16.94], [-8.6, 8.51, 16.94], [-8.6, 7.3, 18.66], [-6.88, 10.95, 18.66], [-6.85, 9.68, 20.34], [-8.6, 8.49, 20.38], [-8.52, 7.2, 22.09], [-6.86, 10.9, 22.1], [-6.9, 9.33, 23.37], [-8.67, 8.49, 23.83], [-3.44, 4.53, 7.04], [-1.72, 8.45, 6.55], [-1.72, 7.3, 8.3], [-3.44, 6.08, 8.36], [-3.44, 4.86, 10.09], [-1.72, 8.51, 10.06], [-1.72, 7.3, 11.78], [-3.44, 6.08, 11.78], [-3.44, 4.86, 13.5], [-1.72, 8.51, 13.5], [-1.72, 7.3, 15.22], [-3.44, 6.08, 15.22], [-3.44, 4.86, 16.94], [-5.16, 3.65, 16.94], [-1.72, 7.3, 18.66], [-3.44, 6.08, 18.66], [-3.47, 4.92, 20.46], [-1.72, 8.51, 20.41], [-1.83, 7.28, 22.14], [-3.46, 6.04, 22.19], [-3.36, 4.08, 24.83], [-1.7, 8.24, 24.02], [-10.32, 14.26, 7.04], [1.72, 3.59, 6.55], [-12.04, 12.16, 8.3], [0.0, 1.22, 8.36], [-10.32, 14.59, 10.09], [1.72, 3.64, 10.06], [-12.04, 12.16, 11.78], [0.0, 1.22, 11.78], [-13.76, 9.73, 13.5], [1.72, 3.65, 13.5], [-12.04, 12.16, 15.22], [0.0, 1.22, 15.22], [-10.32, 14.59, 16.94], [1.72, 3.65, 16.94], [-12.04, 12.16, 18.66], [0.0, 1.22, 18.66], [-13.75, 9.73, 20.33], [1.73, 3.66, 20.37], [-12.02, 12.18, 22.08], [0.01, 1.26, 22.04], [-10.28, 14.33, 23.32], [1.81, 3.6, 23.86], [-0.0, 4.53, 7.04], [-1.72, 3.59, 6.55], [-1.72, 2.43, 8.3], [0.0, 6.08, 8.36], [0.0, 4.86, 10.09], [-1.72, 3.64, 10.06], [-1.72, 2.43, 11.78], [0.0, 6.08, 11.78], [0.0, 4.86, 13.5], [-1.72, 3.65, 13.5], [-1.72, 2.43, 15.22], [0.0, 6.08, 15.22], [0.0, 4.86, 16.94], [-1.72, 3.65, 16.94], [-1.72, 2.43, 18.66], [0.0, 6.08, 18.66], [-0.02, 4.88, 20.37], [-1.73, 3.66, 20.39], [-1.74, 2.46, 22.11], [0.0, 6.1, 22.12], [0.09, 4.61, 23.49], [-1.57, 3.54, 23.93], [-9.73, 9.51, 44.66], [-10.73, 12.95, 44.66], [-8.32, 11.52, 44.44], [-12.16, 10.96, 44.44], [-11.96, 8.82, 42.94], [-9.68, 7.18, 42.95], [-9.95, 9.2, 42.68], [-10.51, 13.27, 42.68], [-10.22, 11.24, 42.36], [-7.94, 9.6, 42.36], [-12.24, 10.83, 40.66], [-8.23, 11.63, 40.66], [-10.28, 13.62, 40.67], [-10.19, 8.85, 40.67], [-10.23, 11.24, 38.97], [-7.94, 9.61, 38.97], [-10.51, 13.27, 38.66], [-9.95, 9.2, 38.66], [-11.95, 8.8, 38.41], [-9.66, 7.18, 38.4], [-12.18, 10.9, 36.86], [-8.28, 11.56, 36.86], [-10.72, 12.98, 36.65], [-9.75, 9.49, 36.65], [-8.03, 11.93, 34.49], [-12.43, 10.54, 34.49], [-10.0, 9.13, 34.27], [-10.46, 13.34, 34.27], [-10.23, 11.24, 32.72], [-7.94, 9.61, 32.73], [-8.23, 11.63, 32.47], [-12.23, 10.84, 32.47], [-11.95, 8.8, 32.16], [-9.66, 7.18, 32.17], [-10.57, 13.28, 30.46], [-9.99, 9.24, 30.48], [-11.98, 11.16, 30.46], [-8.46, 11.26, 30.5], [-12.18, 8.71, 28.78], [-9.67, 7.38, 28.83], [-12.21, 10.78, 28.46], [-8.21, 11.58, 28.52], [-10.16, 10.91, 28.24], [-7.64, 9.61, 28.33], [-10.25, 13.14, 26.57], [-9.92, 8.95, 26.64], [-12.46, 10.46, 26.5], [-7.97, 11.83, 26.55], [-0.56, 3.03, 44.66], [-1.56, 6.47, 44.66], [0.85, 5.04, 44.44], [-2.99, 4.47, 44.44], [-2.78, 2.33, 42.94], [-0.51, 0.69, 42.95], [-0.78, 2.71, 42.68], [-1.34, 6.79, 42.68], [-1.04, 4.75, 42.36], [1.24, 3.11, 42.36], [-3.06, 4.35, 40.66], [0.95, 5.15, 40.66], [-1.1, 7.13, 40.67], [-1.02, 2.37, 40.67], [-1.06, 4.75, 38.97], [1.24, 3.13, 38.97], [-1.34, 6.78, 38.66], [-0.77, 2.72, 38.66], [-2.78, 2.32, 38.41], [-0.48, 0.7, 38.4], [-3.01, 4.42, 36.86], [0.89, 5.08, 36.86], [-1.55, 6.49, 36.65], [-0.57, 3.01, 36.65], [1.15, 5.44, 34.49], [-3.26, 4.06, 34.49], [-0.83, 2.64, 34.27], [-1.29, 6.85, 34.27], [-1.06, 4.75, 32.72], [1.23, 3.13, 32.73], [0.94, 5.15, 32.47], [-3.06, 4.35, 32.47], [-2.78, 2.32, 32.16], [-0.48, 0.69, 32.17], [-1.36, 6.78, 30.46], [-0.81, 2.76, 30.44], [-2.82, 4.66, 30.42], [0.69, 4.84, 30.42], [-3.09, 2.31, 28.61], [-0.52, 0.94, 28.76], [-3.06, 4.38, 28.39], [0.98, 5.13, 28.4], [-1.03, 4.42, 28.1], [1.54, 3.15, 28.18], [-1.14, 6.6, 26.55], [-0.55, 2.42, 26.53], [-3.36, 4.39, 26.28], [1.09, 5.52, 26.43], [-5.15, 6.27, 44.66], [-6.15, 9.71, 44.66], [-3.73, 8.28, 44.44], [-7.57, 7.71, 44.44], [-7.37, 5.58, 42.94], [-5.09, 3.93, 42.95], [-5.37, 5.95, 42.68], [-5.93, 10.03, 42.68], [-5.63, 7.99, 42.36], [-3.35, 6.35, 42.36], [-7.65, 7.59, 40.66], [-3.64, 8.39, 40.66], [-5.69, 10.37, 40.67], [-5.6, 5.61, 40.67], [-5.65, 7.99, 38.97], [-3.35, 6.37, 38.97], [-5.93, 10.03, 38.66], [-5.36, 5.96, 38.66], [-7.36, 5.56, 38.41], [-5.07, 3.94, 38.4], [-7.59, 7.66, 36.86], [-3.69, 8.32, 36.86], [-6.13, 9.73, 36.65], [-5.16, 6.25, 36.65], [-3.44, 8.68, 34.49], [-7.85, 7.3, 34.49], [-5.41, 5.89, 34.27], [-5.88, 10.09, 34.27], [-5.64, 7.99, 32.72], [-3.35, 6.37, 32.73], [-3.64, 8.39, 32.47], [-7.65, 7.59, 32.47], [-7.36, 5.56, 32.16], [-5.07, 3.94, 32.17], [-5.97, 10.03, 30.49], [-5.37, 6.0, 30.47], [-7.31, 7.87, 30.49], [-3.76, 8.0, 30.46], [-7.58, 5.47, 28.79], [-5.1, 4.3, 28.58], [-7.62, 7.56, 28.52], [-3.6, 8.4, 28.46], [-5.53, 7.74, 28.23], [-2.98, 6.47, 28.16], [-5.9, 10.15, 26.63], [-5.52, 6.06, 26.48], [-7.85, 7.25, 26.57], [-3.55, 8.84, 26.39]], "largest_force_eV_per_A": 0.024}, "notes_on_the_results": {"warnings": ["The joined cell has rearranged, moving an atom of Be in BeS by 1.6 Å, and another search could end elsewhere."]}, "run_times": ["structure search with the learned potential PET-MAD and D3 (276 atoms): 758 s on 16 vCPUs (AMD EPYC).", "r²SCAN+rVV10 potentials and edges of a bulk crystal in our DFT code, 2 runs (2 to 24 atoms): 4 to 11 s each on 16 vCPUs (AMD EPYC).", "HSE06 band edges of a bulk crystal in our DFT code (2 atoms): 6 s on 16 vCPUs (AMD EPYC).", "HSE06 band edges of a bulk crystal in our DFT code (24 atoms): 8 s on 60 vCPUs (AMD EPYC).", "r²SCAN+rVV10 relaxation of a slab in our DFT code, 3 runs (132 to 276 atoms): 150 to 1,600 s each on 16 vCPUs (AMD EPYC, Intel Xeon).", "r²SCAN+rVV10 single point of a slab in our DFT code, 3 runs (132 to 276 atoms): 56 to 536 s each on 16 vCPUs (Intel Xeon)."]}